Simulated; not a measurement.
{"series": "Reactions of Ga(CH3)3 in the gas: abstraction at C–H", "what_changes": "the other molecule", "about": "These values are gathered from the members' own records, and the series may have further members that aren't given here. A pair of members is compared in the methods that have both. The methods disagree on it if two put it in opposite orders, each by more than any stated margin, and it's otherwise too close to tell if one is within that margin. Signs are counted likewise. A percentage is null where the mean size is within the margin. Agreement between methods doesn't show that they're right.", "quantities": [{"quantity": "the reaction's enthalpy at 298 K, in kJ/mol", "methods_and_checks": ["Single points in def2-TZVPD in PySCF, on ωB97X-D3(BJ) structures (or in a few cases ωB97X-V's) that the learned potential OrbMol-v2 proposed, with harmonic thermal terms. Each is one reaction of free molecules in the gas, which was listed by rule, and the pair may react faster in another way. Against measurements on small molecules, ωB97M-V missed three of our five marks. Its reaction enthalpies are off by 7 kJ/mol on average (8%) in 27 cases with no transition metal, which passed, and by 20 (24%) in 14 with one, which missed. Its 16 rates of abstraction are off threefold on average, which passed. Its 12 other rates are off twentyfold, and their changes between like cases by 106%, which missed. The worst are its only two of transition metals: Ti(NMe2)4 with NH3 is ten million times too slow, for no known reason, and Fe(CO)4 with H2, which changes spin, 20,000 times too fast. Its 20 activation energies are off by 7 kJ/mol (42%), which missed. In that order CCSD(T), which lacks that Ti case, is off by 6%, 16%, elevenfold, eightfold and 21%. Four more cases have no calculated rate. Nearly all the rates are of silanes and germanes, and none is of Mo, W, Ru, Rh or Ir, nor of an exchange between centres, a silylation, an addition to an oxo or a transfer of O."], "members": [{"member": "Ga(CH3)3 + Br → Ga(CH2)(CH3)2 + HBr", "note": "Its own record has doubts.", "ωB97M-V": 57.0, "PW6B95-D3(BJ)": 52.1, "PBE0-D3(BJ)": 45.8, "r²SCAN-D4": 32.7}, {"member": "Ga(CH3)3 + CF3 → Ga(CH2)(CH3)2 + CHF3", "ωB97M-V": -30.0, "PW6B95-D3(BJ)": -21.9, "PBE0-D3(BJ)": -21.8, "r²SCAN-D4": -22.8}, {"member": "Ga(CH3)3 + CH3 → Ga(CH2)(CH3)2 + CH4", "ωB97M-V": -23.6, "PW6B95-D3(BJ)": -25.5, "PBE0-D3(BJ)": -23.0, "r²SCAN-D4": -22.2}, {"member": "Ga(CH3)3 + Cl → Ga(CH2)(CH3)2 + HCl", "note": "Its own record has doubts.", "ωB97M-V": -16.1, "PW6B95-D3(BJ)": -15.1, "PBE0-D3(BJ)": -19.5, "r²SCAN-D4": -30.4}, {"member": "Ga(CH3)3 + F → Ga(CH2)(CH3)2 + HF", "note": "Its own record has doubts.", "ωB97M-V": -145.4, "PW6B95-D3(BJ)": -144.8, "PBE0-D3(BJ)": -145.5, "r²SCAN-D4": -157.6}, {"member": "Ga(CH3)3 + H → Ga(CH2)(CH3)2 + H2", "ωB97M-V": -16.0, "PW6B95-D3(BJ)": -17.3, "PBE0-D3(BJ)": -11.9, "r²SCAN-D4": -31.0}, {"member": "Ga(CH3)3 + NH2 → Ga(CH2)(CH3)2 + NH3", "ωB97M-V": -32.0, "PW6B95-D3(BJ)": -30.6, "PBE0-D3(BJ)": -31.5, "r²SCAN-D4": -32.4}, {"member": "Ga(CH3)3 + O → Ga(CH2)(CH3)2 + OH (O as a triplet)", "note": "Its own record has doubts.", "ωB97M-V": -14.6, "PW6B95-D3(BJ)": -12.3, "PBE0-D3(BJ)": -19.4, "r²SCAN-D4": -37.2}, {"member": "Ga(CH3)3 + OH → Ga(CH2)(CH3)2 + H2O", "note": "Its own record has doubts.", "ωB97M-V": -74.5, "PW6B95-D3(BJ)": -72.7, "PBE0-D3(BJ)": -74.7, "r²SCAN-D4": -80.6}], "agreement": {"margin": 4.0, "all methods": {"on_each_member's_sign": {"agree": 9, "disagree": 0}, "on_each_pair's_order": {"agree": 22, "disagree": 8, "too_close_to_tell": 6}}, "PW6B95-D3(BJ) against ωB97M-V": {"on_each_member's_sign": {"agree": 9, "disagree": 0}, "on_each_pair's_order": {"agree": 31, "disagree": 0, "too_close_to_tell": 5}, "mean_difference": 0.789, "mean_absolute_difference_as_percent_of_the_mean_size": 5.7, "mean_absolute_difference_in_changes_between_members_as_percent_of_their_mean_size": 6.9}, "PBE0-D3(BJ) against ωB97M-V": {"on_each_member's_sign": {"agree": 9, "disagree": 0}, "on_each_pair's_order": {"agree": 27, "disagree": 0, "too_close_to_tell": 9}, "mean_difference": -0.7, "mean_absolute_difference_as_percent_of_the_mean_size": 8.1, "mean_absolute_difference_in_changes_between_members_as_percent_of_their_mean_size": 10.9}, "r²SCAN-D4 against ωB97M-V": {"on_each_member's_sign": {"agree": 9, "disagree": 0}, "on_each_pair's_order": {"agree": 22, "disagree": 7, "too_close_to_tell": 7}, "mean_difference": -9.59, "mean_absolute_difference_as_percent_of_the_mean_size": 25.3, "mean_absolute_difference_in_changes_between_members_as_percent_of_their_mean_size": 22.7}}}, {"quantity": "the enthalpy of the fastest path's highest saddle over the free reactants at 298 K, in kJ/mol", "methods_and_checks": ["Single points in def2-TZVPD in PySCF, on ωB97X-D3(BJ) structures (or in a few cases ωB97X-V's) that the learned potential OrbMol-v2 proposed, with harmonic thermal terms. Each is one reaction of free molecules in the gas, which was listed by rule, and the pair may react faster in another way. Against measurements on small molecules, ωB97M-V missed three of our five marks. Its reaction enthalpies are off by 7 kJ/mol on average (8%) in 27 cases with no transition metal, which passed, and by 20 (24%) in 14 with one, which missed. Its 16 rates of abstraction are off threefold on average, which passed. Its 12 other rates are off twentyfold, and their changes between like cases by 106%, which missed. The worst are its only two of transition metals: Ti(NMe2)4 with NH3 is ten million times too slow, for no known reason, and Fe(CO)4 with H2, which changes spin, 20,000 times too fast. Its 20 activation energies are off by 7 kJ/mol (42%), which missed. In that order CCSD(T), which lacks that Ti case, is off by 6%, 16%, elevenfold, eightfold and 21%. Four more cases have no calculated rate. Nearly all the rates are of silanes and germanes, and none is of Mo, W, Ru, Rh or Ir, nor of an exchange between centres, a silylation, an addition to an oxo or a transfer of O."], "members": [{"member": "Ga(CH3)3 + Br → Ga(CH2)(CH3)2 + HBr", "note": "Its own record has doubts.", "ωB97M-V": 41.0, "PW6B95-D3(BJ)": 36.9, "PBE0-D3(BJ)": 28.1, "r²SCAN-D4": 14.0}, {"member": "Ga(CH3)3 + CF3 → Ga(CH2)(CH3)2 + CHF3", "ωB97M-V": 28.5, "PW6B95-D3(BJ)": 27.0, "PBE0-D3(BJ)": 20.8, "r²SCAN-D4": 14.9}, {"member": "Ga(CH3)3 + CH3 → Ga(CH2)(CH3)2 + CH4", "ωB97M-V": 48.5, "PW6B95-D3(BJ)": 37.5, "PBE0-D3(BJ)": 32.6, "r²SCAN-D4": 32.5}, {"member": "Ga(CH3)3 + Cl → Ga(CH2)(CH3)2 + HCl", "note": "Its own record has doubts.", "ωB97M-V": -27.0, "PW6B95-D3(BJ)": -34.0, "PBE0-D3(BJ)": -46.1, "r²SCAN-D4": -63.8}, {"member": "Ga(CH3)3 + F → Ga(CH2)(CH3)2 + HF", "note": "Its own record has doubts.", "ωB97M-V": -152.7, "PW6B95-D3(BJ)": -154.1, "PBE0-D3(BJ)": -160.0, "r²SCAN-D4": -186.0}, {"member": "Ga(CH3)3 + H → Ga(CH2)(CH3)2 + H2", "ωB97M-V": 31.5, "PW6B95-D3(BJ)": 22.6, "PBE0-D3(BJ)": 18.8, "r²SCAN-D4": 2.3}, {"member": "Ga(CH3)3 + NH2 → Ga(CH2)(CH3)2 + NH3", "ωB97M-V": 14.6, "PW6B95-D3(BJ)": 12.6, "PBE0-D3(BJ)": 1.4, "r²SCAN-D4": -8.5}, {"member": "Ga(CH3)3 + O → Ga(CH2)(CH3)2 + OH (O as a triplet)", "note": "Its own record has doubts.", "ωB97M-V": -53.6, "PW6B95-D3(BJ)": -60.6, "PBE0-D3(BJ)": -68.1, "r²SCAN-D4": -103.4}, {"member": "Ga(CH3)3 + OH → Ga(CH2)(CH3)2 + H2O", "note": "Its own record has doubts.", "ωB97M-V": -51.2, "PW6B95-D3(BJ)": -51.8, "PBE0-D3(BJ)": -61.1, "r²SCAN-D4": -80.0}], "agreement": {"margin": 4.0, "all methods": {"on_each_member's_sign": {"agree": 7, "disagree": 1, "too_close_to_tell": 1}, "on_each_pair's_order": {"agree": 32, "disagree": 0, "too_close_to_tell": 4}}, "PW6B95-D3(BJ) against ωB97M-V": {"on_each_member's_sign": {"agree": 9, "disagree": 0}, "on_each_pair's_order": {"agree": 33, "disagree": 0, "too_close_to_tell": 3}, "mean_difference": -4.83, "mean_absolute_difference_as_percent_of_the_mean_size": 9.7, "mean_absolute_difference_in_changes_between_members_as_percent_of_their_mean_size": 6.1}, "PBE0-D3(BJ) against ωB97M-V": {"on_each_member's_sign": {"agree": 8, "disagree": 0, "too_close_to_tell": 1}, "on_each_pair's_order": {"agree": 34, "disagree": 0, "too_close_to_tell": 2}, "mean_difference": -12.6, "mean_absolute_difference_as_percent_of_the_mean_size": 25.2, "mean_absolute_difference_in_changes_between_members_as_percent_of_their_mean_size": 6.2}, "r²SCAN-D4 against ωB97M-V": {"on_each_member's_sign": {"agree": 7, "disagree": 1, "too_close_to_tell": 1}, "on_each_pair's_order": {"agree": 33, "disagree": 0, "too_close_to_tell": 3}, "mean_difference": -28.6, "mean_absolute_difference_as_percent_of_the_mean_size": 57.4, "mean_absolute_difference_in_changes_between_members_as_percent_of_their_mean_size": 17.5}}}]}